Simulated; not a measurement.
{"property": "segregation of a dopant, solute or vacancy to a planar fault", "host": "ZnO", "host_structure": "wurtzite", "fault": "inversion domain boundary of the type IDB* on (1 0 -1 0)", "guest": "interstitial Na, at a charge of +1", "series": ["Interstitials at the inversion domain boundary of the type IDB* on (1 0 -1 0) in wurtzite ZnO"], "definition": "A segregation energy is that of the cell with the guest at a site, less that with it at the reference, 5.7 Å from the fault's middle. A negative one means that the fault binds the guest. The two elements change places across the boundary, and one side is shifted by c/2, so that as built no like atoms bond. The cell has a uniform background of opposite charge, and no free carriers. The record is for this charge alone, which needn't be the stable one.", "method": "r²SCAN, with plane waves and PAW, in a fixed periodic cell of 288 sites, in which the faults lie 17 Å apart and the guest 9.7 Å from its images. The learned potential PET-MAD, which knows no charge, relaxed 41 starts, in the empty spheres and bonds near the fault and far from it. r²SCAN relaxed every atom from 22 starts, among them the potential's lowest forms, shaken and without symmetry. The plane waves faded out smoothly about a cutoff of 540 eV, with Gaussian smearing of 0.01 eV, and energies are taken to zero width. The k-mesh was 2×2×1, shifted off Γ. The DFT code's search for lower electronic states ran on each final structure, and included magnetic ones. HSE06 and PBEsol repeated the main sites as single points on r²SCAN's structures, at 510 and 510 eV. The structures were scaled by 0.999 for PBEsol, which brings the pure host to that functional's own volume. There is no spin–orbit coupling, and no vibration or temperature. Neighbours are listed out to 2.40 Å, or to 1.22 times the nearest one's distance if that is more.", "known_errors": "No segregation energy has been checked against a measurement. Wider or longer cells moved ten guests' energies by 0.003 eV (3%) on average, and at most by 0.019. A search with about three times the starts, and harder shakes, changed one of 32 cases drawn at random by over 0.01 eV: an interstitial H, by 0.08. None of those guests had a lone pair.", "segregation_energy_on_the_lowest_site_found_in_the_fault's_own_layers_eV": {"r2SCAN": -0.77, "HSE06": -0.763, "PBEsol": -0.765}, "agreement": "The methods agree on the sign. They span 0.007, or 1% of their mean size.", "sites": [{"height_ang": 0.0, "segregation_energy_eV": {"r2SCAN": -0.77, "HSE06": -0.763, "PBEsol": -0.765}, "r2SCAN": {"neighbours_ang": "2 O at 2.180, 4 O at 2.358, 2 Zn at 2.408, 4 Zn at 2.655", "bader_charge_e": 0.83, "gap_on_a_mesh_that_misses_the_band_edges_eV": 1.71}}, {"height_ang": 0.0, "segregation_energy_eV": {"r2SCAN": 0.249}, "r2SCAN": {"neighbours_ang": "4 O at 2.158, 2 O at 2.350, 4 Zn at 2.376, 2 Zn at 2.615", "bader_charge_e": 0.82, "gap_on_a_mesh_that_misses_the_band_edges_eV": 1.7}}, {"height_ang": -0.55, "segregation_energy_eV": {"r2SCAN": -0.101}, "r2SCAN": {"neighbours_ang": "1 O at 2.184, 2 O at 2.261, 2 O at 2.366, 1 Zn at 2.517, 2 Zn at 2.546, 2 Zn at 2.593", "bader_charge_e": 0.84, "gap_on_a_mesh_that_misses_the_band_edges_eV": 1.7}}, {"height_ang": -2.31, "segregation_energy_eV": {"r2SCAN": -0.6}, "r2SCAN": {"neighbours_ang": "1 O at 2.176, 2 O at 2.286, 2 O at 2.336, 3 Zn at 2.540, 2 Zn at 2.611", "bader_charge_e": 0.84, "gap_on_a_mesh_that_misses_the_band_edges_eV": 1.71}}, {"height_ang": -2.87, "segregation_energy_eV": {"r2SCAN": 0.017}, "r2SCAN": {"neighbours_ang": "1 O at 2.144, 2 O at 2.156, 2 O at 2.306, 1 Zn at 2.342, 1 O at 2.349, 2 Zn at 2.351", "bader_charge_e": 0.82, "gap_on_a_mesh_that_misses_the_band_edges_eV": 1.71}}, {"height_ang": -5.65, "role": "the reference", "stands_at_eV": 0.0, "r2SCAN": {"neighbours_ang": "2 O at 2.148, 1 O at 2.151, 2 O at 2.324, 1 O at 2.349, 3 Zn at 2.351", "bader_charge_e": 0.82, "gap_on_a_mesh_that_misses_the_band_edges_eV": 1.72}}, {"height_ang": -6.1, "segregation_energy_eV": {"r2SCAN": 0.764}, "r2SCAN": {"neighbours_ang": "1 O at 2.038, 2 O at 2.232, 1 Zn at 2.403", "bader_charge_e": 0.85, "gap_on_a_mesh_that_misses_the_band_edges_eV": 1.62}}, {"height_ang": -8.11, "segregation_energy_eV": {"r2SCAN": 0.111}, "r2SCAN": {"neighbours_ang": "1 O at 2.104, 2 O at 2.261, 2 O at 2.311, 2 Zn at 2.459, 1 Zn at 2.476", "bader_charge_e": 0.83, "gap_on_a_mesh_that_misses_the_band_edges_eV": 1.75}}, {"height_ang": 8.42, "segregation_energy_eV": {"r2SCAN": 0.004}, "r2SCAN": {"neighbours_ang": "1 O at 2.145, 2 O at 2.150, 2 O at 2.327, 1 O at 2.347, 2 Zn at 2.349, 1 Zn at 2.355", "bader_charge_e": 0.82, "gap_on_a_mesh_that_misses_the_band_edges_eV": 1.74}}], "clean_fault_r2SCAN": {"energy_mJ_per_m2": 167, "expansion_along_the_normal_ang": 0.059, "volume_for_each_site_ang3": 11.85}, "perfect_crystal_r2SCAN": {"space_group": "P6_3mc (186)", "unstrained_cell_to_which_the_indices_refer": {"a_ang": 3.236, "b_ang": 3.236, "c_ang": 5.212, "alpha": 90.0, "beta": 90.0, "gamma": 120.0}, "bulk_modulus_at_fixed_shape_and_sites_GPa": 150, "unstrained_gap_eV": 1.26}, "structures_r2SCAN": {"about": "The atoms are those nearest the guest, in Å from it, with z along the fault's normal.", "cell_ang": [[9.707, 0.0, 0.0], [0.0, 10.423, 0.0], [0.0, 0.0, 33.743]], "at_a_height_of_0.0_ang": ["Na 0.000 0.000 0.000", "O 0.003 -0.991 -1.942", "O 0.003 0.991 1.942", "O -1.538 -1.526 0.928", "O -1.538 1.526 -0.928", "O 1.544 -1.525 0.928", "O 1.544 1.525 -0.928", "Zn 0.003 -1.104 2.140", "Zn 0.003 1.104 -2.140", "Zn -1.654 -1.749 -1.118", "Zn -1.654 1.749 1.118", "Zn 1.660 -1.747 -1.117", "Zn 1.660 1.747 1.117"], "at_the_reference": ["Na 0.000 0.000 0.000", "O 0.001 -1.060 -1.866", "O 1.618 -1.058 0.942", "O -1.618 -1.058 0.942", "O -1.568 1.464 -0.892", "O 1.569 1.464 -0.892", "O 0.000 1.473 1.829", "Zn 1.818 1.019 1.085", "Zn -1.818 1.019 1.085", "Zn 0.001 1.018 -2.121", "Zn 1.681 -1.796 -0.971", "Zn -1.680 -1.796 -0.972", "Zn 0.000 -1.787 1.958"]}, "run_times": ["r²SCAN relaxation of the perfect crystal, in the DFT code (4 atoms): 13 s on 8 vCPUs (AMD EPYC).", "a search of a boundary's structures on the learned potential PET-MAD (48 atoms): 48 s on 16 vCPUs (Intel Xeon).", "r²SCAN relaxation of a fault, with single points of it and of the perfect crystal, in the DFT code (48 atoms): 242 s on 16 vCPUs (AMD EPYC).", "a search of a guest's sites and forms on the learned potential PET-MAD (288 atoms): 582 s on 16 vCPUs (AMD EPYC).", "r²SCAN runs of the wide cell without a guest, in the DFT code, 2 runs (288 atoms): 21 to 182 s each on 16 vCPUs (AMD EPYC).", "r²SCAN relaxation and single point of a guest at one site, in the DFT code, 22 runs (289 atoms): 650 to 2,401 s each on 16 vCPUs (AMD EPYC, Intel Xeon).", "HSE06 single points on r²SCAN's structures, in the DFT code (289 atoms): 80 s on one H100.", "PBEsol search for the perfect crystal's volume, in the DFT code (4 atoms): 4 s on 8 vCPUs (AMD EPYC).", "PBEsol single points on r²SCAN's structures, in the DFT code, 2 runs (289 atoms): 386 to 937 s each on 16 vCPUs (Intel Xeon)."]}